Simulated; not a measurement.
{"series": "Thermal ALD from Ru(dmpd)2 and N2H4", "what_changes": "the film or its face", "about": "These values are gathered from the members' own records, and the series may have further members that aren't given here. A pair of members is compared in the methods that have both. The methods disagree on it if two put it in opposite orders, each by more than any stated margin, and it's otherwise too close to tell if one is within that margin. Signs are counted likewise. A percentage is null where the mean size is within the margin. Agreement between methods doesn't show that they're right.", "quantities": [{"quantity": "the lowest temperature at which the film grows, limited or not, in K", "methods_and_checks": ["Our own mean-field simulations of thermal ALD on one face of the film, every 25 °C from 50 to 650 °C, with rate constants from plane-wave DFT: rev-vdW-DF2's structures and vibrations, and each functional's single points. Doses are 10 Pa of the precursor for 2 s and 100 Pa of each co-reactant for 10 s. optB88-vdW is close kin to rev-vdW-DF2, and RPBE has no dispersion, which can give a molecule a false barrier to landing. The model has only the film's own surface and buries free carbon only where a quantity says so, so it can miss the decomposition that ends a real window. It assumes that by-products never return, so that an uphill cycle can run, that a dose of Si or B limits itself, and that just one layer of a compound film can react in a cycle, and mixes freely. It also assumes that H and a co-reactant's own species don't crowd the precursor's, though in DFT's layers they do. Many windows rest on that, so a note gives rev-vdW-DF2's value with shared crowding where it differs. Each cycle has its own list of steps, whose choice can change a carbon-bearing precursor's growth hundreds of times, and decide whether there is any. A full layer can jam, since a step's products need their whole size in it, which can give a false lack of growth. Growth can be very sensitive to those sizes: making one residue 7% smaller cut one cycle's a hundredfold, and giving fragments that differ only in H their own sizes, in place of one, moved some onsets by over 200 K, in several functionals alike. Growth counts as the film's where it's near its composition, the precursor doesn't go on depositing with its residues, and no one foreign solid stays favoured, with over one atom a nm² of its foreign elements on the face, through all the doses (in unlimited growth, the precursor's) of the last cycle, or of most of the last ones where they swing. One usually is after some dose, so a real film may be impure. Growth doesn't count as self-limited where a longer dose of the precursor, or of a co-reactant with Al or Zn, was found to raise the deposit steeply, to several layers. All four functionals put every checked deposition from a halide, a carbonyl or RuO4 too far uphill, by about half of its enthalpy's mean size, so a lack of growth, or etching, may be false even where they agree. This model missed our pass mark against published processes (70% of each outcome right, and temperatures within 50 K, better than guessing their median and 75% in order). So did an earlier version, whose cases guided its changes. It ran at its own doses, on flat faces, and is fitted to no case, but wasn't built blind to any. Growth counted, self-limited or not, at any temperature that the paper tried, unless one foreign solid stayed favoured. The figures are rev-vdW-DF2's. Its new cases are too few for a pass. Of 6 processes that grew the metal, it grew it in 3, but all of those are just old cases with one more dose. In 6 that grew an oxide or a nitride, it grew no metal, but nothing else either. For 7 precursors, its temperatures of decomposition were a mean 219 K from the published ones (42% of the absolute temperature; +162 K with its sign), or 120 K (23%; +40 K) if their carbon can become graphite, against 85 K for guessing their median. Many of the published ones are only upper bounds, and one is disputed. On the old cases, which are no test of the changes, it grew the metal in 19 of the 24 that did (RPBE in 4, and rev-vdW-DF2 in 2 if every adsorbate crowds every other), and wrongly in 3 of the 11 that didn't. It was off by 78 K (16%; +58 K) in 18 lowest reported temperatures of growth, against 47 K for guessing, and by 267 K (50%; +255 K) in 8 of decomposition, or 126 K (24%; +37 K) with graphite, against 86 K. Temperatures outside 50 to 650 °C count as those ends, and without graphite 9 of the 15 precursors didn't decompose below 650 °C. Most of the processes that grew the metal burn the ligands of Ru, Rh or Ir, and none confirms the model's growth from a chloride, or of a silicide or an aluminide. The model also missed our pass mark on published processes for Co, Cu, Ni, Pt, W and four nitrides, with no silicide or aluminide among them. They were listed beforehand, but the model was then changed after runs on closely related cycles, and a few weren't calculated. In rev-vdW-DF2 it grew the metal in 13 of 15 that did (7 if every adsorbate crowds every other, and 4 in RPBE), though two of those were only a Cu precursor's own decomposition. The count stayed at 13 until more of nitrogen's steps were added, which made it 14, but that came after these results had been seen, so the gain is no test. It grew the metal in just 2 of 12 more that had been set aside as poorer tests. It grew a conducting nitride in 2 of 10 that did, and only from 450 °C. Of 28 that gave an oxide, another nitride or nothing, it wrongly grew the conductor in 11 (4 with that crowding), and nothing in 14. With O₂ or O₃ as the only co-reactant, all 12 processes of Co, Cu, Ni and W really gave oxides, but it gave the metal in 7. It was off by a mean 122 K (23% of the absolute temperature; +89 K with its sign) in 11 lowest reported temperatures of growth, most of all on the nitrides, against 79 K for guessing their median. In 11 temperatures of decomposition, many only bounds and none on Cu or Ni, it was off by 264 K (51%; +264 K), or 135 K (26%; +84 K) with graphite, against 66 K. Those figures count as 650 °C the 2 that didn't grow below that, and the 7 that didn't decompose (1 with graphite)."], "members": [{"member": "Ru(0001)", "note": "None up to 923 K in RPBE. With shared crowding, 673 K. The cycles already deposit from 548 K in rev-vdW-DF2 (solid C), 598 K in r²SCAN+rVV10 (solid C) and 548 K in optB88-vdW (solid C), and only the favouring of that solid keeps this from counting. How much of it would form wasn't calculated. At 375 °C rev-vdW-DF2 favours solid C after Ru(dmpd)2, by 1.04 eV an atom. The model keeps such atoms on top, for another dose to remove, so a real film may be less pure, or that solid. The precursor's carbon has no sink in the model's main runs, so any that stays shuts the face, and limits the growth by assumption. A lack of deposition by the precursor alone, or a window's upper end, is therefore no sign that it's stable. In the other limit, if its carbon can also become graphite with no barrier, which may be too easy, the precursor alone first goes on depositing at 200 °C in rev-vdW-DF2. Only bare C atoms and chains become graphite, so any other fragments can jam the face, and delay that by over 100 K.", "rev-vdW-DF2": 598.0, "r²SCAN+rVV10": 648.0, "optB88-vdW": 573.0}, {"member": "Ru(10-11)", "note": "None up to 923 K in RPBE. With shared crowding, 623 K. The cycles already deposit from 573 K in r²SCAN+rVV10 (solid C) and 523 K in optB88-vdW (solid C), and only the favouring of that solid keeps this from counting. How much of it would form wasn't calculated. At 350 °C rev-vdW-DF2 favours solid C after Ru(dmpd)2, by 0.69 eV an atom. The model keeps such atoms on top, for another dose to remove, so a real film may be less pure, or that solid. The precursor's carbon has no sink in the model's main runs, so any that stays shuts the face, and limits the growth by assumption. A lack of deposition by the precursor alone, or a window's upper end, is therefore no sign that it's stable. In the other limit, if its carbon can also become graphite with no barrier, which may be too easy, the precursor alone first goes on depositing at 125 °C in rev-vdW-DF2. Only bare C atoms and chains become graphite, so any other fragments can jam the face, and delay that by over 100 K.", "rev-vdW-DF2": 548.0, "r²SCAN+rVV10": 598.0, "optB88-vdW": 573.0}, {"member": "Ru(10-15)", "note": "With shared crowding, 773 K. The cycles already deposit from 698 K in r²SCAN+rVV10 (solid C) and 323 K in optB88-vdW (solid C), and only the favouring of that solid keeps this from counting. How much of it would form wasn't calculated. At 425 °C rev-vdW-DF2 favours solid C after Ru(dmpd)2, by 0.42 eV an atom. The model keeps such atoms on top, for another dose to remove, so a real film may be less pure, or that solid. In the model all sites are alike, and each fragment and top has the best place that was found, so on this face every site can act as the step's edge, and the terraces have no paths of their own. As the precursor lands, a ligand already lets go of much of its hold on the metal, so its binding includes that, and its first barriers aren't those of the whole molecule. Whether a search finds such a form is partly chance, and can make similar precursors' binding differ by over 2 eV. The precursor's carbon has no sink in the model's main runs, so any that stays shuts the face, and limits the growth by assumption. A lack of deposition by the precursor alone, or a window's upper end, is therefore no sign that it's stable. In the other limit, if its carbon can also become graphite with no barrier, which may be too easy, the precursor alone first goes on depositing at 175 °C in rev-vdW-DF2. Only bare C atoms and chains become graphite, so any other fragments can jam the face, and delay that by over 100 K. ", "rev-vdW-DF2": 698.0, "r²SCAN+rVV10": 723.0, "optB88-vdW": 698.0, "RPBE": 698.0}], "agreement": {"margin": 25.0, "all methods but RPBE": {"on_each_member's_sign": {"agree": 3, "disagree": 0}, "on_each_pair's_order": {"agree": 2, "disagree": 0, "too_close_to_tell": 1}}, "all methods": {"on_each_member's_sign": {"agree": 3, "disagree": 0}, "on_each_pair's_order": {"agree": 2, "disagree": 0, "too_close_to_tell": 1}}, "r²SCAN+rVV10 against rev-vdW-DF2": {"on_each_member's_sign": {"agree": 3, "disagree": 0}, "on_each_pair's_order": {"agree": 3, "disagree": 0}, "mean_difference": 41.7, "mean_absolute_difference_as_percent_of_the_mean_size": 6.8, "mean_absolute_difference_in_changes_between_members_as_percent_of_their_mean_size": 16.7}, "optB88-vdW against rev-vdW-DF2": {"on_each_member's_sign": {"agree": 3, "disagree": 0}, "on_each_pair's_order": {"agree": 2, "disagree": 0, "too_close_to_tell": 1}, "mean_difference": 0.0, "mean_absolute_difference_as_percent_of_the_mean_size": 2.7, "mean_absolute_difference_in_changes_between_members_as_percent_of_their_mean_size": 33.3}}}, {"quantity": "the lowest temperature at which one dose of the precursor by itself leaves a C atom a nm² in broken ligands, in K", "methods_and_checks": ["Our own mean-field simulations of thermal ALD on one face of the film, every 25 °C from 50 to 650 °C, with rate constants from plane-wave DFT: rev-vdW-DF2's structures and vibrations, and each functional's single points. Doses are 10 Pa of the precursor for 2 s and 100 Pa of each co-reactant for 10 s. optB88-vdW is close kin to rev-vdW-DF2, and RPBE has no dispersion, which can give a molecule a false barrier to landing. The model has only the film's own surface and buries free carbon only where a quantity says so, so it can miss the decomposition that ends a real window. It assumes that by-products never return, so that an uphill cycle can run, that a dose of Si or B limits itself, and that just one layer of a compound film can react in a cycle, and mixes freely. It also assumes that H and a co-reactant's own species don't crowd the precursor's, though in DFT's layers they do. Many windows rest on that, so a note gives rev-vdW-DF2's value with shared crowding where it differs. Each cycle has its own list of steps, whose choice can change a carbon-bearing precursor's growth hundreds of times, and decide whether there is any. A full layer can jam, since a step's products need their whole size in it, which can give a false lack of growth. Growth can be very sensitive to those sizes: making one residue 7% smaller cut one cycle's a hundredfold, and giving fragments that differ only in H their own sizes, in place of one, moved some onsets by over 200 K, in several functionals alike. Growth counts as the film's where it's near its composition, the precursor doesn't go on depositing with its residues, and no one foreign solid stays favoured, with over one atom a nm² of its foreign elements on the face, through all the doses (in unlimited growth, the precursor's) of the last cycle, or of most of the last ones where they swing. One usually is after some dose, so a real film may be impure. Growth doesn't count as self-limited where a longer dose of the precursor, or of a co-reactant with Al or Zn, was found to raise the deposit steeply, to several layers. All four functionals put every checked deposition from a halide, a carbonyl or RuO4 too far uphill, by about half of its enthalpy's mean size, so a lack of growth, or etching, may be false even where they agree. This model missed our pass mark against published processes (70% of each outcome right, and temperatures within 50 K, better than guessing their median and 75% in order). So did an earlier version, whose cases guided its changes. It ran at its own doses, on flat faces, and is fitted to no case, but wasn't built blind to any. Growth counted, self-limited or not, at any temperature that the paper tried, unless one foreign solid stayed favoured. The figures are rev-vdW-DF2's. Its new cases are too few for a pass. Of 6 processes that grew the metal, it grew it in 3, but all of those are just old cases with one more dose. In 6 that grew an oxide or a nitride, it grew no metal, but nothing else either. For 7 precursors, its temperatures of decomposition were a mean 219 K from the published ones (42% of the absolute temperature; +162 K with its sign), or 120 K (23%; +40 K) if their carbon can become graphite, against 85 K for guessing their median. Many of the published ones are only upper bounds, and one is disputed. On the old cases, which are no test of the changes, it grew the metal in 19 of the 24 that did (RPBE in 4, and rev-vdW-DF2 in 2 if every adsorbate crowds every other), and wrongly in 3 of the 11 that didn't. It was off by 78 K (16%; +58 K) in 18 lowest reported temperatures of growth, against 47 K for guessing, and by 267 K (50%; +255 K) in 8 of decomposition, or 126 K (24%; +37 K) with graphite, against 86 K. Temperatures outside 50 to 650 °C count as those ends, and without graphite 9 of the 15 precursors didn't decompose below 650 °C. Most of the processes that grew the metal burn the ligands of Ru, Rh or Ir, and none confirms the model's growth from a chloride, or of a silicide or an aluminide. The model also missed our pass mark on published processes for Co, Cu, Ni, Pt, W and four nitrides, with no silicide or aluminide among them. They were listed beforehand, but the model was then changed after runs on closely related cycles, and a few weren't calculated. In rev-vdW-DF2 it grew the metal in 13 of 15 that did (7 if every adsorbate crowds every other, and 4 in RPBE), though two of those were only a Cu precursor's own decomposition. The count stayed at 13 until more of nitrogen's steps were added, which made it 14, but that came after these results had been seen, so the gain is no test. It grew the metal in just 2 of 12 more that had been set aside as poorer tests. It grew a conducting nitride in 2 of 10 that did, and only from 450 °C. Of 28 that gave an oxide, another nitride or nothing, it wrongly grew the conductor in 11 (4 with that crowding), and nothing in 14. With O₂ or O₃ as the only co-reactant, all 12 processes of Co, Cu, Ni and W really gave oxides, but it gave the metal in 7. It was off by a mean 122 K (23% of the absolute temperature; +89 K with its sign) in 11 lowest reported temperatures of growth, most of all on the nitrides, against 79 K for guessing their median. In 11 temperatures of decomposition, many only bounds and none on Cu or Ni, it was off by 264 K (51%; +264 K), or 135 K (26%; +84 K) with graphite, against 66 K. Those figures count as 650 °C the 2 that didn't grow below that, and the 7 that didn't decompose (1 with graphite)."], "members": [{"member": "Ru(0001)", "note": "None up to 923 K in RPBE. Perhaps lower in rev-vdW-DF2, r²SCAN+rVV10 and optB88-vdW. The precursor's carbon has no sink in the model's main runs, so any that stays shuts the face, and limits the growth by assumption. A lack of deposition by the precursor alone, or a window's upper end, is therefore no sign that it's stable. In the other limit, if its carbon can also become graphite with no barrier, which may be too easy, the precursor alone first goes on depositing at 200 °C in rev-vdW-DF2. Only bare C atoms and chains become graphite, so any other fragments can jam the face, and delay that by over 100 K.", "rev-vdW-DF2": 323.0, "r²SCAN+rVV10": 323.0, "optB88-vdW": 323.0}, {"member": "Ru(10-11)", "note": "None up to 923 K in RPBE. Perhaps lower in rev-vdW-DF2, r²SCAN+rVV10 and optB88-vdW. The precursor's carbon has no sink in the model's main runs, so any that stays shuts the face, and limits the growth by assumption. A lack of deposition by the precursor alone, or a window's upper end, is therefore no sign that it's stable. In the other limit, if its carbon can also become graphite with no barrier, which may be too easy, the precursor alone first goes on depositing at 125 °C in rev-vdW-DF2. Only bare C atoms and chains become graphite, so any other fragments can jam the face, and delay that by over 100 K.", "rev-vdW-DF2": 323.0, "r²SCAN+rVV10": 323.0, "optB88-vdW": 323.0}, {"member": "Ru(10-15)", "note": "Perhaps lower in rev-vdW-DF2, r²SCAN+rVV10, optB88-vdW and RPBE. In the model all sites are alike, and each fragment and top has the best place that was found, so on this face every site can act as the step's edge, and the terraces have no paths of their own. As the precursor lands, a ligand already lets go of much of its hold on the metal, so its binding includes that, and its first barriers aren't those of the whole molecule. Whether a search finds such a form is partly chance, and can make similar precursors' binding differ by over 2 eV. The precursor's carbon has no sink in the model's main runs, so any that stays shuts the face, and limits the growth by assumption. A lack of deposition by the precursor alone, or a window's upper end, is therefore no sign that it's stable. In the other limit, if its carbon can also become graphite with no barrier, which may be too easy, the precursor alone first goes on depositing at 175 °C in rev-vdW-DF2. Only bare C atoms and chains become graphite, so any other fragments can jam the face, and delay that by over 100 K.", "rev-vdW-DF2": 323.0, "r²SCAN+rVV10": 323.0, "optB88-vdW": 323.0, "RPBE": 323.0}], "agreement": {"margin": 25.0, "all methods but RPBE": {"on_each_member's_sign": {"agree": 3, "disagree": 0}, "on_each_pair's_order": {"agree": 0, "disagree": 0, "too_close_to_tell": 3}}, "all methods": {"on_each_member's_sign": {"agree": 3, "disagree": 0}, "on_each_pair's_order": {"agree": 0, "disagree": 0, "too_close_to_tell": 3}}, "r²SCAN+rVV10 against rev-vdW-DF2": {"on_each_member's_sign": {"agree": 3, "disagree": 0}, "on_each_pair's_order": {"agree": 0, "disagree": 0, "too_close_to_tell": 3}, "mean_difference": 0.0, "mean_absolute_difference_as_percent_of_the_mean_size": 0.0, "mean_absolute_difference_in_changes_between_members_as_percent_of_their_mean_size": null}, "optB88-vdW against rev-vdW-DF2": {"on_each_member's_sign": {"agree": 3, "disagree": 0}, "on_each_pair's_order": {"agree": 0, "disagree": 0, "too_close_to_tell": 3}, "mean_difference": 0.0, "mean_absolute_difference_as_percent_of_the_mean_size": 0.0, "mean_absolute_difference_in_changes_between_members_as_percent_of_their_mean_size": null}}}, {"quantity": "the lowest temperature at which the precursor by itself goes on depositing if its carbon can also become graphite with no barrier, in K", "methods_and_checks": ["Our own mean-field simulations of thermal ALD on one face of the film, every 25 °C from 50 to 650 °C, with rate constants from plane-wave DFT: rev-vdW-DF2's structures and vibrations, and each functional's single points. Doses are 10 Pa of the precursor for 2 s and 100 Pa of each co-reactant for 10 s. optB88-vdW is close kin to rev-vdW-DF2, and RPBE has no dispersion, which can give a molecule a false barrier to landing. The model has only the film's own surface and buries free carbon only where a quantity says so, so it can miss the decomposition that ends a real window. It assumes that by-products never return, so that an uphill cycle can run, that a dose of Si or B limits itself, and that just one layer of a compound film can react in a cycle, and mixes freely. It also assumes that H and a co-reactant's own species don't crowd the precursor's, though in DFT's layers they do. Many windows rest on that, so a note gives rev-vdW-DF2's value with shared crowding where it differs. Each cycle has its own list of steps, whose choice can change a carbon-bearing precursor's growth hundreds of times, and decide whether there is any. A full layer can jam, since a step's products need their whole size in it, which can give a false lack of growth. Growth can be very sensitive to those sizes: making one residue 7% smaller cut one cycle's a hundredfold, and giving fragments that differ only in H their own sizes, in place of one, moved some onsets by over 200 K, in several functionals alike. Growth counts as the film's where it's near its composition, the precursor doesn't go on depositing with its residues, and no one foreign solid stays favoured, with over one atom a nm² of its foreign elements on the face, through all the doses (in unlimited growth, the precursor's) of the last cycle, or of most of the last ones where they swing. One usually is after some dose, so a real film may be impure. Growth doesn't count as self-limited where a longer dose of the precursor, or of a co-reactant with Al or Zn, was found to raise the deposit steeply, to several layers. All four functionals put every checked deposition from a halide, a carbonyl or RuO4 too far uphill, by about half of its enthalpy's mean size, so a lack of growth, or etching, may be false even where they agree. This model missed our pass mark against published processes (70% of each outcome right, and temperatures within 50 K, better than guessing their median and 75% in order). So did an earlier version, whose cases guided its changes. It ran at its own doses, on flat faces, and is fitted to no case, but wasn't built blind to any. Growth counted, self-limited or not, at any temperature that the paper tried, unless one foreign solid stayed favoured. The figures are rev-vdW-DF2's. Its new cases are too few for a pass. Of 6 processes that grew the metal, it grew it in 3, but all of those are just old cases with one more dose. In 6 that grew an oxide or a nitride, it grew no metal, but nothing else either. For 7 precursors, its temperatures of decomposition were a mean 219 K from the published ones (42% of the absolute temperature; +162 K with its sign), or 120 K (23%; +40 K) if their carbon can become graphite, against 85 K for guessing their median. Many of the published ones are only upper bounds, and one is disputed. On the old cases, which are no test of the changes, it grew the metal in 19 of the 24 that did (RPBE in 4, and rev-vdW-DF2 in 2 if every adsorbate crowds every other), and wrongly in 3 of the 11 that didn't. It was off by 78 K (16%; +58 K) in 18 lowest reported temperatures of growth, against 47 K for guessing, and by 267 K (50%; +255 K) in 8 of decomposition, or 126 K (24%; +37 K) with graphite, against 86 K. Temperatures outside 50 to 650 °C count as those ends, and without graphite 9 of the 15 precursors didn't decompose below 650 °C. Most of the processes that grew the metal burn the ligands of Ru, Rh or Ir, and none confirms the model's growth from a chloride, or of a silicide or an aluminide. The model also missed our pass mark on published processes for Co, Cu, Ni, Pt, W and four nitrides, with no silicide or aluminide among them. They were listed beforehand, but the model was then changed after runs on closely related cycles, and a few weren't calculated. In rev-vdW-DF2 it grew the metal in 13 of 15 that did (7 if every adsorbate crowds every other, and 4 in RPBE), though two of those were only a Cu precursor's own decomposition. The count stayed at 13 until more of nitrogen's steps were added, which made it 14, but that came after these results had been seen, so the gain is no test. It grew the metal in just 2 of 12 more that had been set aside as poorer tests. It grew a conducting nitride in 2 of 10 that did, and only from 450 °C. Of 28 that gave an oxide, another nitride or nothing, it wrongly grew the conductor in 11 (4 with that crowding), and nothing in 14. With O₂ or O₃ as the only co-reactant, all 12 processes of Co, Cu, Ni and W really gave oxides, but it gave the metal in 7. It was off by a mean 122 K (23% of the absolute temperature; +89 K with its sign) in 11 lowest reported temperatures of growth, most of all on the nitrides, against 79 K for guessing their median. In 11 temperatures of decomposition, many only bounds and none on Cu or Ni, it was off by 264 K (51%; +264 K), or 135 K (26%; +84 K) with graphite, against 66 K. Those figures count as 650 °C the 2 that didn't grow below that, and the 7 that didn't decompose (1 with graphite)."], "members": [{"member": "Ru(0001)", "note": "No temperature can be given in RPBE. The precursor's carbon has no sink in the model's main runs, so any that stays shuts the face, and limits the growth by assumption. A lack of deposition by the precursor alone, or a window's upper end, is therefore no sign that it's stable. In the other limit, if its carbon can also become graphite with no barrier, which may be too easy, the precursor alone first goes on depositing at 200 °C in rev-vdW-DF2. Only bare C atoms and chains become graphite, so any other fragments can jam the face, and delay that by over 100 K.", "rev-vdW-DF2": 473.0, "r²SCAN+rVV10": 498.0, "optB88-vdW": 473.0}, {"member": "Ru(10-11)", "note": "No temperature can be given in RPBE. With shared crowding, 448 K. The precursor's carbon has no sink in the model's main runs, so any that stays shuts the face, and limits the growth by assumption. A lack of deposition by the precursor alone, or a window's upper end, is therefore no sign that it's stable. In the other limit, if its carbon can also become graphite with no barrier, which may be too easy, the precursor alone first goes on depositing at 125 °C in rev-vdW-DF2. Only bare C atoms and chains become graphite, so any other fragments can jam the face, and delay that by over 100 K.", "rev-vdW-DF2": 398.0, "r²SCAN+rVV10": 423.0, "optB88-vdW": 423.0}, {"member": "Ru(10-15)", "note": "In the model all sites are alike, and each fragment and top has the best place that was found, so on this face every site can act as the step's edge, and the terraces have no paths of their own. As the precursor lands, a ligand already lets go of much of its hold on the metal, so its binding includes that, and its first barriers aren't those of the whole molecule. Whether a search finds such a form is partly chance, and can make similar precursors' binding differ by over 2 eV. The precursor's carbon has no sink in the model's main runs, so any that stays shuts the face, and limits the growth by assumption. A lack of deposition by the precursor alone, or a window's upper end, is therefore no sign that it's stable. In the other limit, if its carbon can also become graphite with no barrier, which may be too easy, the precursor alone first goes on depositing at 175 °C in rev-vdW-DF2. Only bare C atoms and chains become graphite, so any other fragments can jam the face, and delay that by over 100 K.", "rev-vdW-DF2": 448.0, "r²SCAN+rVV10": 498.0, "optB88-vdW": 473.0, "RPBE": 473.0}], "agreement": {"margin": 25.0, "all methods but RPBE": {"on_each_member's_sign": {"agree": 3, "disagree": 0}, "on_each_pair's_order": {"agree": 2, "disagree": 0, "too_close_to_tell": 1}}, "all methods": {"on_each_member's_sign": {"agree": 3, "disagree": 0}, "on_each_pair's_order": {"agree": 2, "disagree": 0, "too_close_to_tell": 1}}, "r²SCAN+rVV10 against rev-vdW-DF2": {"on_each_member's_sign": {"agree": 3, "disagree": 0}, "on_each_pair's_order": {"agree": 2, "disagree": 0, "too_close_to_tell": 1}, "mean_difference": 33.3, "mean_absolute_difference_as_percent_of_the_mean_size": 7.6, "mean_absolute_difference_in_changes_between_members_as_percent_of_their_mean_size": 33.3}, "optB88-vdW against rev-vdW-DF2": {"on_each_member's_sign": {"agree": 3, "disagree": 0}, "on_each_pair's_order": {"agree": 2, "disagree": 0, "too_close_to_tell": 1}, "mean_difference": 16.7, "mean_absolute_difference_as_percent_of_the_mean_size": 3.8, "mean_absolute_difference_in_changes_between_members_as_percent_of_their_mean_size": 33.3}}}, {"quantity": "the width of the film's window of self-limited growth up to 400 °C, in K (25 for each temperature in it)", "methods_and_checks": ["Our own mean-field simulations of thermal ALD on one face of the film, every 25 °C from 50 to 650 °C, with rate constants from plane-wave DFT: rev-vdW-DF2's structures and vibrations, and each functional's single points. Doses are 10 Pa of the precursor for 2 s and 100 Pa of each co-reactant for 10 s. optB88-vdW is close kin to rev-vdW-DF2, and RPBE has no dispersion, which can give a molecule a false barrier to landing. The model has only the film's own surface and buries free carbon only where a quantity says so, so it can miss the decomposition that ends a real window. It assumes that by-products never return, so that an uphill cycle can run, that a dose of Si or B limits itself, and that just one layer of a compound film can react in a cycle, and mixes freely. It also assumes that H and a co-reactant's own species don't crowd the precursor's, though in DFT's layers they do. Many windows rest on that, so a note gives rev-vdW-DF2's value with shared crowding where it differs. Each cycle has its own list of steps, whose choice can change a carbon-bearing precursor's growth hundreds of times, and decide whether there is any. A full layer can jam, since a step's products need their whole size in it, which can give a false lack of growth. Growth can be very sensitive to those sizes: making one residue 7% smaller cut one cycle's a hundredfold, and giving fragments that differ only in H their own sizes, in place of one, moved some onsets by over 200 K, in several functionals alike. Growth counts as the film's where it's near its composition, the precursor doesn't go on depositing with its residues, and no one foreign solid stays favoured, with over one atom a nm² of its foreign elements on the face, through all the doses (in unlimited growth, the precursor's) of the last cycle, or of most of the last ones where they swing. One usually is after some dose, so a real film may be impure. Growth doesn't count as self-limited where a longer dose of the precursor, or of a co-reactant with Al or Zn, was found to raise the deposit steeply, to several layers. All four functionals put every checked deposition from a halide, a carbonyl or RuO4 too far uphill, by about half of its enthalpy's mean size, so a lack of growth, or etching, may be false even where they agree. This model missed our pass mark against published processes (70% of each outcome right, and temperatures within 50 K, better than guessing their median and 75% in order). So did an earlier version, whose cases guided its changes. It ran at its own doses, on flat faces, and is fitted to no case, but wasn't built blind to any. Growth counted, self-limited or not, at any temperature that the paper tried, unless one foreign solid stayed favoured. The figures are rev-vdW-DF2's. Its new cases are too few for a pass. Of 6 processes that grew the metal, it grew it in 3, but all of those are just old cases with one more dose. In 6 that grew an oxide or a nitride, it grew no metal, but nothing else either. For 7 precursors, its temperatures of decomposition were a mean 219 K from the published ones (42% of the absolute temperature; +162 K with its sign), or 120 K (23%; +40 K) if their carbon can become graphite, against 85 K for guessing their median. Many of the published ones are only upper bounds, and one is disputed. On the old cases, which are no test of the changes, it grew the metal in 19 of the 24 that did (RPBE in 4, and rev-vdW-DF2 in 2 if every adsorbate crowds every other), and wrongly in 3 of the 11 that didn't. It was off by 78 K (16%; +58 K) in 18 lowest reported temperatures of growth, against 47 K for guessing, and by 267 K (50%; +255 K) in 8 of decomposition, or 126 K (24%; +37 K) with graphite, against 86 K. Temperatures outside 50 to 650 °C count as those ends, and without graphite 9 of the 15 precursors didn't decompose below 650 °C. Most of the processes that grew the metal burn the ligands of Ru, Rh or Ir, and none confirms the model's growth from a chloride, or of a silicide or an aluminide. The model also missed our pass mark on published processes for Co, Cu, Ni, Pt, W and four nitrides, with no silicide or aluminide among them. They were listed beforehand, but the model was then changed after runs on closely related cycles, and a few weren't calculated. In rev-vdW-DF2 it grew the metal in 13 of 15 that did (7 if every adsorbate crowds every other, and 4 in RPBE), though two of those were only a Cu precursor's own decomposition. The count stayed at 13 until more of nitrogen's steps were added, which made it 14, but that came after these results had been seen, so the gain is no test. It grew the metal in just 2 of 12 more that had been set aside as poorer tests. It grew a conducting nitride in 2 of 10 that did, and only from 450 °C. Of 28 that gave an oxide, another nitride or nothing, it wrongly grew the conductor in 11 (4 with that crowding), and nothing in 14. With O₂ or O₃ as the only co-reactant, all 12 processes of Co, Cu, Ni and W really gave oxides, but it gave the metal in 7. It was off by a mean 122 K (23% of the absolute temperature; +89 K with its sign) in 11 lowest reported temperatures of growth, most of all on the nitrides, against 79 K for guessing their median. In 11 temperatures of decomposition, many only bounds and none on Cu or Ni, it was off by 264 K (51%; +264 K), or 135 K (26%; +84 K) with graphite, against 66 K. Those figures count as 650 °C the 2 that didn't grow below that, and the 7 that didn't decompose (1 with graphite)."], "members": [{"member": "Ru(0001)", "note": "With shared crowding, 25 K. The precursor's own deposition leaves 0 K of rev-vdW-DF2's window if its carbon can also become graphite with no barrier. At 375 °C rev-vdW-DF2 favours solid C after Ru(dmpd)2, by 1.04 eV an atom. The model keeps such atoms on top, for another dose to remove, so a real film may be less pure, or that solid. The precursor's carbon has no sink in the model's main runs, so any that stays shuts the face, and limits the growth by assumption. A lack of deposition by the precursor alone, or a window's upper end, is therefore no sign that it's stable. In the other limit, if its carbon can also become graphite with no barrier, which may be too easy, the precursor alone first goes on depositing at 200 °C in rev-vdW-DF2. Only bare C atoms and chains become graphite, so any other fragments can jam the face, and delay that by over 100 K.", "rev-vdW-DF2": 100.0, "r²SCAN+rVV10": 50.0, "optB88-vdW": 125.0, "RPBE": 0.0}, {"member": "Ru(10-11)", "note": "With shared crowding, 75 K. The precursor's own deposition leaves 0 K of rev-vdW-DF2's window if its carbon can also become graphite with no barrier. At 350 °C rev-vdW-DF2 favours solid C after Ru(dmpd)2, by 0.69 eV an atom. The model keeps such atoms on top, for another dose to remove, so a real film may be less pure, or that solid. The precursor's carbon has no sink in the model's main runs, so any that stays shuts the face, and limits the growth by assumption. A lack of deposition by the precursor alone, or a window's upper end, is therefore no sign that it's stable. In the other limit, if its carbon can also become graphite with no barrier, which may be too easy, the precursor alone first goes on depositing at 125 °C in rev-vdW-DF2. Only bare C atoms and chains become graphite, so any other fragments can jam the face, and delay that by over 100 K.", "rev-vdW-DF2": 150.0, "r²SCAN+rVV10": 100.0, "optB88-vdW": 125.0, "RPBE": 0.0}, {"member": "Ru(10-15)", "note": "In the model all sites are alike, and each fragment and top has the best place that was found, so on this face every site can act as the step's edge, and the terraces have no paths of their own. As the precursor lands, a ligand already lets go of much of its hold on the metal, so its binding includes that, and its first barriers aren't those of the whole molecule. Whether a search finds such a form is partly chance, and can make similar precursors' binding differ by over 2 eV. The precursor's carbon has no sink in the model's main runs, so any that stays shuts the face, and limits the growth by assumption. A lack of deposition by the precursor alone, or a window's upper end, is therefore no sign that it's stable. In the other limit, if its carbon can also become graphite with no barrier, which may be too easy, the precursor alone first goes on depositing at 175 °C in rev-vdW-DF2. Only bare C atoms and chains become graphite, so any other fragments can jam the face, and delay that by over 100 K. ", "rev-vdW-DF2": 0.0, "r²SCAN+rVV10": 0.0, "optB88-vdW": 0.0, "RPBE": 0.0}], "agreement": {"margin": 25.0, "all methods but RPBE": {"on_each_member's_sign": {"agree": 2, "disagree": 0, "too_close_to_tell": 1}, "on_each_pair's_order": {"agree": 2, "disagree": 0, "too_close_to_tell": 1}}, "all methods": {"on_each_member's_sign": {"agree": 0, "disagree": 0, "too_close_to_tell": 3}, "on_each_pair's_order": {"agree": 0, "disagree": 0, "too_close_to_tell": 3}}, "r²SCAN+rVV10 against rev-vdW-DF2": {"on_each_member's_sign": {"agree": 2, "disagree": 0, "too_close_to_tell": 1}, "on_each_pair's_order": {"agree": 3, "disagree": 0}, "mean_difference": -33.3, "mean_absolute_difference_as_percent_of_the_mean_size": 40.0, "mean_absolute_difference_in_changes_between_members_as_percent_of_their_mean_size": 33.3}, "optB88-vdW against rev-vdW-DF2": {"on_each_member's_sign": {"agree": 2, "disagree": 0, "too_close_to_tell": 1}, "on_each_pair's_order": {"agree": 2, "disagree": 0, "too_close_to_tell": 1}, "mean_difference": 0.0, "mean_absolute_difference_as_percent_of_the_mean_size": 20.0, "mean_absolute_difference_in_changes_between_members_as_percent_of_their_mean_size": 33.3}, "RPBE against rev-vdW-DF2": {"on_each_member's_sign": {"agree": 0, "disagree": 0, "too_close_to_tell": 3}, "on_each_pair's_order": {"agree": 0, "disagree": 0, "too_close_to_tell": 3}, "mean_difference": -83.3, "mean_absolute_difference_as_percent_of_the_mean_size": 100.0, "mean_absolute_difference_in_changes_between_members_as_percent_of_their_mean_size": 100.0}}}]}